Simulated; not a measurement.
{"material": "Fm-3m DyH₂(111) on P-3m1 Ge₂Sb₂Te₅(0001)", "family": "metals on semiconductors and insulators", "design": {"substrate": "Ge2Sb2Te5", "film": "DyH2", "fit": 1}, "method": "One abrupt interface between two stoichiometric slabs in vacuum, at 0 K, with the film strained to the substrate. Indices are on the axes of each space group's standard setting. Each crystal was relaxed beforehand in r²SCAN+rVV10 in VASP. The learned potential PET-MAD ranked its faces and endings, and with D3 chose the arrangement, and but for magnetic metals and some other magnets set the film's thinning and inner displacements and each slab's far face, which DFT holds as they are. r²SCAN+rVV10 in our DFT code (PAW, 480 eV, dipole correction) relaxed up to 6 Å on each side of the interface, and the same atoms of each slab alone, for up to three pairs of endings. The values are those of the pair with the highest work of separation less the cost of its two cuts, which is the potential's less what the bare slabs gain in DFT. Band edges are those of the unstrained bulk crystals in HSE06, plus any spin–orbit shift from r²SCAN in VASP, lined up by the atoms' potentials in each slab's middle, and followed to the interface along any field there.", "check_against_measurements": {"summary": "The barriers were compared with published measurements on 249 pairs, whatever face was measured and with a pair's two barriers related by its measured gap, and were 0.45 eV off for electrons and 0.53 for holes (root mean square), with the largest misses on wide gaps. Their differences between two substrates under one metal beat predicting none, though for electrons only narrowly without the gaps of over 5 eV, but those between two metals on one substrate didn't: they were 0.44 eV off against 0.38, though 70% of those measured at 0.2 eV or more had the right sign. The works were compared with those of 62 pairs, mostly from liquid drops on ceramics or glass and then raised by 28% (the median by which the solid metals' calculated surface energies exceed their liquids' measured surface tensions), and were 0.76 J/m² too high on average, most of all on nitrides, SiC and diamond, and their differences were worse than predicting none (1.04 against 0.54 J/m²). The dipole is unchecked. Where two metals' barriers were calculated to differ by 0.65 eV or more, the measured difference was typically a third of that, so a ranking of metals is the calculation's, and may not hold in real contacts. The 25 electron barriers that were calculated at 0.6 eV or less, with 1.5 eV or more for holes, were 0.5 eV too low on average. About a fifth of the library was added after this comparison: most of its magnets, ordered alloys and semimetals, every crystal of over 24 atoms, and those with Pr, Nd or a noble gas. Eleven electron barriers with those metals, seven of them Cr's, were then 0.77 eV off, or 0.43 without Cr on BN, which was 2.2 eV too low. Three more were stopped unfinished.", "properties": {"electron barrier": {"bar": "missed, with an error in a change of substrate of 0.63 eV, against a bar of 0.40 and 1.31 for predicting no change", "least_change_taken_as_resolved": "0.65 eV"}, "hole barrier": {"bar": "missed, with an error in a change of substrate of 0.80 eV, against a bar of 0.40 and 1.71 for predicting no change", "least_change_taken_as_resolved": "0.8 eV"}}, "failed": {"a barrier's change between two metals on one substrate": "an error of 0.44 eV, against a bar of 0.40 and 0.38 for predicting no change", "work of separation": "an error in a change of 1.04 J/m², against a bar of 0.45 and 0.54 for predicting no change"}}, "known_limit": "Against measurements of liquid metals on crystals with a gap, this method's works of separation did worse than predicting no change. They are those of ideal, clean faces, and can be many times the measured ones, above all on diamond, SiC and nitrides. Where our DFT code holds a lanthanide's 4f shell in the core, it uses pslibrary's PAW files with an added f projector. That projector was set by agreement with VASP, so a repeat in VASP isn't wholly independent.", "warnings": ["Spin–orbit coupling may close or invert Ge₂Sb₂Te₅'s gap, which these edges don't allow for, so they may be out by a few tenths of an eV.", "The 4f electrons of Dy are held in the core, as for a trivalent atom, by pslibrary's PAW files with an added f projector that was set by agreement with VASP.", "Ge₂Sb₂Te₅ is a small ordered cell, which stands for a crystal whose mixed atoms are usually disordered. Its gap and band edges may differ from a random one's by a few tenths of an eV.", "Nothing tests how far the two crystals would react in time, or whether this interface could be grown. Other faces, endings or oxygen contents can give very different values."], "caution": "Some of these results are doubtful; see the notes after them.", "substrate": {"formula": "Ge2Sb2Te5", "space_group": "P-3m1", "lattice_lengths_A": [4.243, 4.243, 17.33], "face": "(0001)", "cells_in_the_ending": 1, "outer_planes_before_relaxing": "Te, Sb at 1.7 Å", "on_the_relaxed_bare_face": "each element's outermost atom lies at a depth of 0.0 Å for Te, 1.7 Å for Sb and 5.4 Å for Ge", "hse06_gap_eV": 0.33, "r2scan_rvv10_gap_without_spin_orbit_coupling_eV": 0.37, "spin_orbit_coupling_included": true, "bare_ionisation_energy_eV": 4.66, "bare_electron_affinity_eV": 4.32}, "film": {"formula": "DyH2", "space_group": "Fm-3m", "lattice_lengths_A": [5.168, 5.168, 5.168], "face": "(111)", "cells_in_the_ending": 1, "outer_planes_before_relaxing": "H, Dy at 0.7 Å, H at 1.5 Å, H at 3.0 Å", "on_the_relaxed_bare_face": "each element's outermost atom lies at a depth of 0.0 Å for H and 0.9 Å for Dy", "note": "The lattice lengths are the unstrained crystal's, and the bare levels the strained film's.", "bare_work_function_eV": 2.94}, "fit": "4 cells of DyH₂(111) on 3 of Ge₂Sb₂Te₅(0001), with [1-10] along [1-100], in 46.8 Å² and 102 atoms; the film is strained by +0.5% and +0.5% in the plane and +0.0% along its normal", "values": {"electron_barrier_eV": -0.14, "hole_barrier_eV": 0.47, "work_of_separation_J_per_m2": 0.92, "shortest_distance_across_A": 3.05, "interface_dipole_eV": -1.25}, "standard_errors": {"electron_barrier_eV": 0.2, "hole_barrier_eV": 0.2, "interface_dipole_eV": 0.2}, "definitions": {"electron_barrier_eV": "The substrate's conduction edge less the Fermi level.", "hole_barrier_eV": "The Fermi level less the substrate's valence edge.", "work_of_separation_J_per_m2": "The energy to part the interface into two relaxed slabs, with the film still strained.", "shortest_distance_across_A": "The shortest distance between an atom of the substrate and one of the film.", "interface_dipole_eV": "How far joining raises the film's levels against the substrate's, from where a common vacuum level puts them.", "standard_errors": "Rough allowances for tied endings, a field in a slab, charge in r²SCAN's bands or a semimetal's gap on the k-mesh. They aren't statistical, and leave out the method's own error."}, "search": ["the learned potential PET-MAD, with D3's dispersion, relaxed 32 placings, and has a work of separation of 1.33 J/m² for this one", "Ge₂Sb₂Te₅ ends, before relaxing and in one cell of its face, in Te, Sb at 1.7 Å", "DyH₂ ends, before relaxing and in one cell of its face, in H, Dy at 0.7 Å, H at 1.5 Å, H at 3.0 Å", "the potential has no spin, and was given Y in place of Dy"], "other_endings": [], "bonding": "shortest distance across 3.05 Å (Dy–Te, the film's atom first); contacts within 1.17 times their covalent radii and 0.7 Å of both atoms' shortest: Dy–Te 15.0 per nm² at 3.05–3.53 Å", "structure": {"cell_A": [[0.0, 7.35, 0.0], [-6.365, -3.675, 0.0], [0.0, 0.0, 57.6]], "symbols": "Te Sb Te Ge Te Ge Te Sb Te Te Sb Te Ge Te Ge Te Sb Te Te Sb Te Ge Te Ge Te Sb Te Te Sb Te Ge Te Ge Te Sb Te Te Sb Te Ge Te Ge Te Sb Te Te Sb Te Ge Te Ge Te Sb Te H Dy H H Dy H H Dy H H Dy H H Dy H H Dy H H Dy H H Dy H H Dy H H Dy H H Dy H H Dy H H Dy H H Dy H H Dy H H Dy H", "substrate_atoms": 54, "positions_from_the_learned_potential_A": [[-2.12, 1.23, 6.67], [-4.24, 0.0, 8.37], [-4.24, 2.45, 10.39], [-2.12, 1.22, 12.05], [-4.24, -0.0, 13.77], [-4.24, 2.45, 15.49], [-2.12, 1.22, 17.15], [-4.24, -0.0, 19.18], [-4.24, 2.45, 20.88], [-2.12, 1.22, 23.99], [-4.24, -0.0, 25.69], [-4.24, 2.45, 27.72], [-2.12, 1.22, 29.38], [-4.24, -0.0, 31.1], [-4.24, 2.45, 32.82], [-2.18, 1.32, 34.63], [-4.22, -0.04, 36.49], [-4.26, 2.45, 38.09], [-4.24, -2.45, 6.67], [-6.36, -3.67, 8.37], [-6.36, -1.22, 10.39], [-4.24, -2.45, 12.05], [0.0, 0.0, 13.77], [0.0, 2.45, 15.49], [-4.24, -2.45, 17.15], [0.0, 0.0, 19.18], [0.0, 2.45, 20.88], [-4.24, -2.45, 23.99], [0.0, 0.0, 25.69], [0.0, 2.45, 27.72], [-4.24, -2.45, 29.38], [0.0, 0.0, 31.1], [0.0, 2.45, 32.82], [-4.31, 4.81, 34.64], [-0.05, -0.01, 36.49], [-6.36, -1.23, 38.38], [-6.36, 1.23, 6.67], [-2.12, 3.68, 8.37], [-2.12, -1.22, 10.39], [-6.36, 1.22, 12.05], [-2.12, 3.67, 13.77], [-2.12, 6.12, 15.49], [-6.36, 1.22, 17.15], [-2.12, 3.67, 19.18], [-2.12, 6.12, 20.88], [-6.36, 1.22, 23.99], [-2.12, 3.67, 25.69], [-2.12, 6.12, 27.72], [-6.36, 1.22, 29.38], [-2.12, 3.67, 31.1], [-2.12, 6.12, 32.82], [-6.26, 1.21, 34.65], [-2.12, 3.71, 36.49], [-2.11, 6.12, 38.71], [-3.15, 4.29, 50.93], [-4.22, 2.45, 50.01], [-2.1, 2.45, 49.34], [-4.22, 2.45, 47.82], [-2.1, 2.44, 47.05], [-3.16, 4.28, 46.31], [-2.1, 2.44, 44.79], [-3.17, 4.28, 44.07], [-4.23, 2.44, 43.35], [-3.19, 4.24, 41.81], [-4.22, 2.44, 41.11], [-2.12, 2.44, 40.58], [-3.15, 0.62, 50.93], [-4.22, -1.23, 50.01], [-2.1, 6.12, 49.34], [-4.22, -1.23, 47.82], [-2.1, 6.12, 47.05], [-3.16, 0.61, 46.31], [-2.1, 6.12, 44.77], [-3.17, 0.61, 44.07], [-4.23, -1.23, 43.25], [-3.19, 0.65, 41.81], [-4.23, -1.23, 40.99], [-2.11, 6.12, 41.74], [-6.34, 2.46, 50.93], [-1.04, 4.29, 50.01], [-5.29, 0.61, 49.34], [-1.04, 4.29, 47.82], [-5.29, 0.61, 47.05], [-6.35, 2.45, 46.31], [-5.29, 0.6, 44.79], [-6.35, 2.44, 44.07], [-1.04, 4.28, 43.25], [-6.3, 2.44, 41.81], [-1.04, 4.28, 40.99], [-5.28, 0.62, 40.58], [-6.34, -1.22, 50.93], [-1.04, 0.61, 50.01], [-5.29, 4.29, 49.34], [-1.04, 0.61, 47.82], [-5.29, 4.28, 47.05], [-6.35, -1.23, 46.31], [-5.29, 4.28, 44.79], [-6.35, -1.23, 44.05], [-1.04, 0.61, 43.25], [-6.35, -1.23, 41.78], [-1.04, 0.6, 41.0], [-5.28, 4.27, 40.58]], "relaxed_positions_A": [[-2.12, 1.23, 6.67], [-4.24, 0.0, 8.37], [-4.24, 2.45, 10.39], [-2.12, 1.22, 12.05], [-4.24, 0.0, 13.77], [-4.24, 2.45, 15.49], [-2.12, 1.22, 17.15], [-4.24, 0.0, 19.18], [-4.24, 2.45, 20.88], [-2.12, 1.22, 23.99], [-4.24, 0.0, 25.69], [-4.24, 2.45, 27.72], [-2.12, 1.22, 29.38], [-4.24, 0.0, 31.1], [-4.24, 2.45, 32.82], [-2.15, 1.28, 34.5], [-4.19, -0.04, 36.45], [-4.24, 2.45, 38.02], [-4.24, -2.45, 6.67], [-6.36, -3.67, 8.37], [-6.36, -1.22, 10.39], [-4.24, -2.45, 12.05], [0.0, 0.0, 13.77], [0.0, 2.45, 15.49], [-4.24, -2.45, 17.15], [0.0, 0.0, 19.18], [0.0, 2.45, 20.88], [-4.24, -2.45, 23.99], [0.0, 0.0, 25.69], [0.0, 2.45, 27.72], [-4.24, -2.45, 29.38], [0.0, 0.0, 31.1], [0.0, 2.45, 32.82], [-4.27, 4.85, 34.51], [-0.07, -0.03, 36.45], [-6.36, -1.23, 38.26], [-6.36, 1.23, 6.67], [-2.12, 3.68, 8.37], [-2.12, -1.22, 10.39], [-6.36, 1.22, 12.05], [-2.12, 3.67, 13.77], [-2.12, 6.12, 15.49], [-6.36, 1.22, 17.15], [-2.12, 3.67, 19.18], [-2.12, 6.12, 20.88], [-6.36, 1.22, 23.99], [-2.12, 3.67, 25.69], [-2.12, 6.12, 27.72], [-6.36, 1.22, 29.38], [-2.12, 3.67, 31.1], [-2.12, 6.12, 32.82], [-6.31, 1.22, 34.5], [-2.11, 3.74, 36.44], [-2.11, 6.11, 38.9], [-3.16, 4.29, 50.89], [-4.22, 2.45, 49.97], [-2.11, 2.45, 49.3], [-4.23, 2.45, 47.78], [-2.11, 2.44, 47.01], [-3.17, 4.28, 46.27], [-2.1, 2.44, 44.78], [-3.18, 4.26, 44.06], [-4.23, 2.44, 43.32], [-3.19, 4.24, 41.8], [-4.23, 2.44, 41.12], [-2.12, 2.44, 40.54], [-3.16, 0.62, 50.89], [-4.22, -1.23, 49.97], [-2.11, 6.12, 49.3], [-4.23, -1.23, 47.78], [-2.11, 6.12, 47.01], [-3.17, 0.61, 46.27], [-2.11, 6.12, 44.78], [-3.18, 0.63, 44.06], [-4.24, -1.24, 43.29], [-3.19, 0.65, 41.8], [-4.24, -1.22, 41.09], [-2.11, 6.12, 42.01], [-6.34, 2.45, 50.89], [-1.04, 4.28, 49.97], [-5.29, 0.61, 49.3], [-1.04, 4.28, 47.78], [-5.29, 0.6, 47.01], [-6.35, 2.44, 46.27], [-5.29, 0.6, 44.78], [-6.33, 2.44, 44.06], [-1.04, 4.27, 43.29], [-6.31, 2.44, 41.8], [-1.05, 4.27, 41.09], [-5.29, 0.62, 40.54], [-6.34, -1.22, 50.89], [-1.04, 0.61, 49.97], [-5.29, 4.29, 49.3], [-1.04, 0.61, 47.78], [-5.29, 4.28, 47.01], [-6.35, -1.23, 46.27], [-5.29, 4.29, 44.78], [-6.35, -1.23, 44.05], [-1.04, 0.62, 43.29], [-6.35, -1.23, 41.81], [-1.04, 0.61, 41.09], [-5.28, 4.27, 40.54]], "largest_force_eV_per_A": 0.059}, "notes_on_the_results": {"warnings": ["The Fermi level has reached r²SCAN's own conduction band, whose carriers hold it back, so the barriers are less sure. The edges are read just behind the relaxed atoms.", "A negative barrier's size isn't reliable, since the edges were corrected after the charge had settled, and the k-mesh misses the band's extremum. It means that there is little or no barrier, and that the other is about the gap.", "The joined cell has rearranged, moving an atom of H in DyH₂ by 1.7 Å, and another search could end elsewhere."]}, "run_times": ["structure search with the learned potential PET-MAD and D3 (102 atoms): 143 s on 16 vCPUs (AMD EPYC).", "r²SCAN+rVV10 potentials and edges of a bulk crystal in our DFT code (9 atoms): 9 s on 16 vCPUs (AMD EPYC).", "HSE06 band edges of a bulk crystal in our DFT code (9 atoms): 17 s on 16 vCPUs (AMD EPYC).", "r²SCAN+rVV10 relaxation of a slab in our DFT code, 3 runs (48 to 102 atoms): 74 to 446 s each on 16 vCPUs (Intel Xeon).", "r²SCAN+rVV10 single point of a slab in our DFT code, 3 runs (48 to 102 atoms): 47 to 421 s each on 16 vCPUs (Intel Xeon)."]}